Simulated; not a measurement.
{"formula": "Cs2NaAsS4", "space_group": "C2/m", "property": "Bader charges", "method": {"name": "r²SCAN+rVV10, with Bader's analysis of the density", "program": "our DFT code", "known_error": "In our tests on over 100 crystals, our DFT code's and VASP's mean charges of an element differed by 0.01 e in the median, and by about 0.3 e at most, in perchlorates, where our DFT code's match a calculation with all the electrons."}, "notes": ["Sites are numbered by element in the order of the structure's list, and are given only where an element's atoms differ by 0.05 e or more.", "A Bader charge is not an oxidation state: in a salt it's usually smaller, and in an alloy it also counts how the atoms share the space.", "Our own script averages the atoms' charges, and gives any maximum of the density on a bond between two like atoms of a non-metal or metalloid to those atoms.", "The remaining notes are on the crystal's structure and ground state.", "The gap in r²SCAN+rVV10 is typically 20 to 30% too narrow, by our tests."], "structure": {"cell": {"a": 12.715, "b": 7.121, "c": 11.745, "beta": 111.26}, "sites": [["Cs", "4i", 0.0278, 1, 0.3139], ["Cs", "4i", 0.3234, 1, 0.9054], ["Na", "4i", 0.3451, 1, 0.5678], ["As", "4i", 0.3121, 1, 0.2631], ["S", "4i", 0.165, 1, 0.0974], ["S", "4i", 0.4659, 1, 0.2222], ["S", "8j", 0.1884, 0.2531, 0.6269]], "relaxed_in": "r²SCAN+rVV10", "starting_structure": "a guess, made by putting other elements into another crystal's structure, and relaxing or resizing it with learned potentials"}, "values": {"mean_charges_e": {"Cs": 0.82, "Na": 0.86, "As": 1.21, "S": -0.93}, "charges_of_unlike_sites_e": {"S1": -0.85, "S2": -0.94, "S3": -0.95}, "mean_basin_volumes_Å3": {"Cs": 38.7, "Na": 10.0, "As": 14.2, "S": 36.3}}, "ground_state": {"method": "r²SCAN+rVV10", "program": "our DFT code", "energy_above_hull_meV_per_atom": 10, "magnetic_order": "none"}, "notes_on_the_results": {"notes": ["The remaining notes are on the crystal's structure and ground state.", "The crystal's relaxation began in space group P-1 with 16 atoms in the primitive cell, and ended within 0.03 Å of the higher symmetry of space group C2/m."]}, "run_times": {"this_property": ["Our DFT code, r²SCAN+rVV10 single point with Bader charges (16 atoms, 90 k-points): 17 s on 16 vCPUs (Intel Xeon)."]}}